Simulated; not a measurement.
{"subject": "Diffusion of Ir along the (10-12)[1-210] symmetric tilt boundary of Ru (hcp)", "series": ["Solutes and the host's own atoms diffusing along the (10-12)[1-210] symmetric tilt boundary of Ru (hcp), in which the moving element changes", "Diffusion of Ir along grain boundaries of Ru (hcp), in which the boundary changes", "Diffusion of Ir along the (10-12)[1-210] symmetric tilt boundary of metals, in which the host changes"], "method": "Plane-wave PAW r²SCAN, at a cutoff of 570 eV, with no spin–orbit coupling, zero-point energy, tunnelling or entropy. The periodic cell has 128 sites and one defect, 8.3 Å from its images. Its size is fixed, as are the atoms at its second boundary, 12.7 Å away. The perfect crystal's cell has 96 sites, and meshes that are about as dense. A learned potential proposed the defect's forms and the hops between them, some of several atoms at once, within about 4.5 Å of the boundary. An optimiser of ours then relaxed on r²SCAN's forces the forms that might be lowest, and the forms and saddles of the lowest routes, aiming at 0.03 eV/Å, on 6 k-points and with a Gaussian smearing of 0.25 eV. Those runs had no spin. It passed by those of the host's hops that the potential, corrected by the case's DFT results, put about 0.3 eV or more under their route's top. Hops in which atoms pass from site to site in a ring round the cell were left out. Each relaxed hop was traced from end to end, in steps that move no atom by more than about 1 Å, so a short one may have no points but its ends and its top. No frequencies were calculated. Each energy is a single point on 36 k-points, with a search for lower electronic states, extrapolated from a smearing of 0.15 eV. There the program solves a few k-points and interpolates to the rest, and the search's trials take a coarser mesh. The other methods are such single points on r²SCAN's deciding structures, on 36 k-points, scaled to their own volume of Ru: PBEsol (360 eV, lengths × 0.9954) and RPBE (360 eV, lengths × 1.0116). Lengths, charges and moments are r²SCAN's. A route is a chain of hops that carries Ir on without end, at least partly along the named direction, and its migration barrier is its highest point over that defect's lowest form. A guest and its vacancy or extra atom travel together, within about half the cell's width, so routes on which they part are left out. Each activation energy counts from the lowest state in its own cell, so where the boundary binds the mover it can have a higher one than the crystal and still carry more. An activation energy adds the cost of forming that defect from the lowest state of Ir in the same cell, with the host's atoms taken from or given to the perfect crystal.", "known_errors": "In random cases without a gap, a second search, twice as hard and on another potential, changed the easiest direction's value by 0.03 eV on average (2% of the mean value), and by over 0.1 eV in 4 of 32, and the other direction's by 0.02 eV on average (1% of the mean value), and by over 0.1 eV in 3 of 32. In tests, mostly of metals' grain boundaries, a new search in a cell of about twice the area changed the easiest direction's value by 0.15 eV on average (8% of the mean value), and by over 0.1 eV in 7 of 12, and the other direction's by 0.13 eV on average (6% of the mean value), and by over 0.1 eV in 3 of 11. One ordered boundary or interface at 0 K isn't a real one, which is more disordered and has many routes.", "lab_check": "This sort missed its lab check, of activation energies in metals. Differences between guests in one metal were off by 0.41 eV, or 148% of their measured size. Differences between metals' self-diffusion were off by 0.50 eV, or 54% of their measured size. Most guests' measurements are of the triple product, which includes segregation, and were compared with the route's top over the guest in the perfect crystal. The median of three of our higher-energy boundaries stood for a polycrystal. Each was taken in its easiest direction, though a real polycrystal needs the harder ones too.", "clean_boundary": {"method": "r²SCAN", "crystal": "hcp", "disorientation_deg": 84.59, "energy_J_m2": 0.97, "excess_volume_A": 0.09, "work_of_separation_J_m2": 5.69, "roomiest_hole_radius_A": 1.89, "roomiest_hole_radius_in_the_bulk_A": 1.89, "repeat_in_coincidence_cells": 1, "found_by": "A search of 2,447 trials on interatomic potentials, ranked by the learned PET-MAD, varied the grains' slide, the boundary's number of atoms and its repeat, at the crystal's composition. r²SCAN relaxed the lowest candidates, and this is the lowest of those that ended soundly, or the simplest that ties with it."}, "in_the_perfect_crystal": [{"defect": "Ir on a site", "searched": {"PET-MAD": {"starts": 5, "forms": 1}, "r²SCAN": {"forms": 1}}, "forms": [{"form": "A", "Ir": {"neighbours_A": {"Ru": [2.65, 2.65, 2.65, 2.65, 2.65, 2.65, 2.71, 2.71, 2.71, 2.71, 2.71, 2.71]}, "next_atom_beyond_those_A": 3.78, "Voronoi_volume_A3": 13.6, "from_the_nearest_Ru_site_A": 0.0, "Bader_charge_e": -0.43}, "over_the_lowest_form_eV": {"r²SCAN": 0.0}}], "lowest_form_over_the_lowest_state_of_Ir_here_eV": {"r²SCAN": 0.0, "PBEsol": 0.0, "RPBE": 0.0}}, {"defect": "Ir in place of Ru, with one Ru vacancy", "searched": {"PET-MAD": {"starts": 40, "forms": 11, "paths": 33}, "r²SCAN": {"forms": 10, "paths": 3, "further_tops_looked_at": 1}}, "forms": [{"form": "A", "Ir": {"neighbours_A": {"Ru": [2.64, 2.64, 2.64, 2.65, 2.66, 2.66, 2.69, 2.7, 2.71, 2.72, 2.73]}, "next_atom_beyond_those_A": 3.75, "Voronoi_volume_A3": 14.6, "from_the_nearest_Ru_site_A": 0.01, "Bader_charge_e": -0.43}, "emptiest_Ru_site_before_it_was_emptied": {"neighbours_A": {"Ru": [2.64, 2.64, 2.64, 2.64, 2.64, 2.64, 2.7, 2.7, 2.7, 2.7, 2.7, 2.7]}, "next_atom_beyond_those_A": 3.78, "Voronoi_volume_A3": 13.5}, "nearest_atom_to_that_site_now_A": 2.61, "Ir_to_that_A": 2.69, "over_the_lowest_form_eV": {"r²SCAN": 0.0}}, {"form": "B", "Ir": {"neighbours_A": {"Ru": [2.64, 2.64, 2.64, 2.65, 2.65, 2.67, 2.67, 2.7, 2.7, 2.74, 2.74]}, "next_atom_beyond_those_A": 3.76, "Voronoi_volume_A3": 14.7, "from_the_nearest_Ru_site_A": 0.03, "Bader_charge_e": -0.42}, "emptiest_Ru_site_before_it_was_emptied": {"neighbours_A": {"Ru": [2.64, 2.64, 2.64, 2.64, 2.64, 2.64, 2.7, 2.7, 2.7, 2.7, 2.7, 2.7]}, "next_atom_beyond_those_A": 3.78, "Voronoi_volume_A3": 13.5}, "nearest_atom_to_that_site_now_A": 2.61, "Ir_to_that_A": 2.61, "over_the_lowest_form_eV": {"r²SCAN": 0.02}}, {"form": "C", "Ir": {"neighbours_A": {"Ru": [2.64, 2.64, 2.65, 2.66, 2.66, 2.66, 2.7, 2.7, 2.71, 2.71, 2.71, 2.72]}, "next_atom_beyond_those_A": 3.78, "Voronoi_volume_A3": 13.6, "from_the_nearest_Ru_site_A": 0.02, "Bader_charge_e": -0.45}, "emptiest_Ru_site_before_it_was_emptied": {"neighbours_A": {"Ru": [2.64, 2.64, 2.64, 2.64, 2.64, 2.64, 2.7, 2.7, 2.7, 2.7, 2.7, 2.7]}, "next_atom_beyond_those_A": 3.78, "Voronoi_volume_A3": 13.5}, "nearest_atom_to_that_site_now_A": 2.61, "Ir_to_that_A": 3.77, "over_the_lowest_form_eV": {"r²SCAN": 0.08}}], "lowest_form_over_the_lowest_state_of_Ir_here_eV": {"r²SCAN": 2.78, "PBEsol": 3.01, "RPBE": 2.62}, "main_hops": [{"hop": 1, "between_forms": ["A", "A"], "atoms_that_move_A": [["Ru", 2.68]], "Ru_at_the_top": {"neighbours_A": {"Ru": [2.43, 2.43, 2.51, 2.83, 2.83, 2.83, 2.83], "Ir": [2.44]}, "next_atom_beyond_those_A": 3.51, "Voronoi_volume_A3": 16.8, "Bader_charge_e": 0.13}, "top_over_its_two_ends_eV": {"r²SCAN": [2.52, 2.52]}, "top_over_the_lowest_form_eV": {"r²SCAN": 2.52}}, {"hop": 2, "between_forms": ["A", "A"], "atoms_that_move_A": [["Ir", 2.68]], "Ir_at_the_top": {"neighbours_A": {"Ru": [2.42, 2.46, 2.46, 2.56, 2.79, 2.79, 2.79, 2.79]}, "next_atom_beyond_those_A": 3.48, "Voronoi_volume_A3": 16.8, "Bader_charge_e": -0.31}, "top_over_its_two_ends_eV": {"r²SCAN": [2.61, 2.61]}, "top_over_the_lowest_form_eV": {"r²SCAN": 2.61}}], "lowest_route_in_any_direction": {"hops_in_a_repeat": 4, "repeat_A": 2.7, "highest_hop": 2, "migration_barrier_eV": {"r²SCAN": 2.61, "PBEsol": 2.69, "RPBE": 2.4}}}, {"defect": "Ir as an interstitial, or on a site beside an interstitial Ru atom", "not_calculated": "The learned potential put this defect's forms, and any routes that it found, over 1 eV above another's."}], "at_the_boundary": [{"defect": "Ir on a site", "searched": {"PET-MAD": {"starts": 22, "forms": 6}, "r²SCAN": {"forms": 6}}, "forms": [{"form": "A", "Ir": {"height_A": 3.44, "neighbours_A": {"Ru": [2.64, 2.65, 2.66, 2.66, 2.68, 2.68, 2.71, 2.71, 2.71, 2.72, 2.72, 2.72]}, "next_atom_beyond_those_A": 3.56, "Voronoi_volume_A3": 13.7, "from_the_nearest_Ru_site_A": 0.01, "Bader_charge_e": -0.42}, "over_the_lowest_form_eV": {"r²SCAN": 0.0}}, {"form": "B", "Ir": {"height_A": 0.0, "neighbours_A": {"Ru": [2.59, 2.69, 2.69, 2.69, 2.69, 2.71, 2.71, 2.91, 2.92, 2.92, 2.92, 2.94, 2.94]}, "next_atom_beyond_those_A": 3.74, "Voronoi_volume_A3": 14.9, "from_the_nearest_Ru_site_A": 0.02, "Bader_charge_e": -0.42}, "over_the_lowest_form_eV": {"r²SCAN": 0.01}}, {"form": "C", "Ir": {"height_A": 1.95, "neighbours_A": {"Ru": [2.55, 2.55, 2.61, 2.61, 2.61, 2.68, 2.68, 2.71, 2.71, 2.81, 2.92, 2.92]}, "next_atom_beyond_those_A": 3.66, "Voronoi_volume_A3": 13.7, "from_the_nearest_Ru_site_A": 0.0, "Bader_charge_e": -0.43}, "over_the_lowest_form_eV": {"r²SCAN": 0.04}}], "lowest_form_over_the_lowest_state_of_Ir_here_eV": {"r²SCAN": 0.0, "PBEsol": 0.0, "RPBE": 0.0}}, {"defect": "Ir in place of Ru, with one Ru vacancy", "searched": {"PET-MAD": {"starts": 122, "forms": 105, "paths": 202}, "r²SCAN": {"forms": 19, "paths": 10, "further_tops_looked_at": 5}}, "forms": [{"form": "A", "Ir": {"height_A": 0.0, "neighbours_A": {"Ru": [2.7, 2.7, 2.75, 2.75, 2.75, 2.76, 2.77, 2.77, 2.77, 2.77, 2.9, 2.91]}, "next_atom_beyond_those_A": 3.69, "Voronoi_volume_A3": 15.4, "from_the_nearest_Ru_site_A": 0.12, "Bader_charge_e": -0.44}, "emptiest_Ru_site_before_it_was_emptied": {"height_A": 0.0, "neighbours_A": {"Ru": [2.53, 2.53, 2.53, 2.53, 2.59, 2.64, 2.64, 2.64, 2.64, 2.7, 2.7]}, "next_atom_beyond_those_A": 3.55, "Voronoi_volume_A3": 12.9}, "nearest_atom_to_that_site_now_A": 2.4, "Ir_to_that_A": 2.47, "over_the_lowest_form_eV": {"r²SCAN": 0.0}}, {"form": "B", "Ir": {"height_A": 1.29, "neighbours_A": {"Ru": [2.6, 2.65, 2.66, 2.66, 2.67, 2.67, 2.67, 2.69, 2.71, 2.72, 2.74]}, "next_atom_beyond_those_A": 3.7, "Voronoi_volume_A3": 14.5, "from_the_nearest_Ru_site_A": 0.04, "Bader_charge_e": -0.43}, "emptiest_Ru_site_before_it_was_emptied": {"height_A": 0.0, "neighbours_A": {"Ru": [2.53, 2.53, 2.53, 2.53, 2.59, 2.64, 2.64, 2.64, 2.64, 2.7, 2.7]}, "next_atom_beyond_those_A": 3.55, "Voronoi_volume_A3": 12.9}, "nearest_atom_to_that_site_now_A": 2.4, "Ir_to_that_A": 2.6, "over_the_lowest_form_eV": {"r²SCAN": 0.03}}, {"form": "C", "Ir": {"height_A": 1.84, "neighbours_A": {"Ru": [2.52, 2.59, 2.61, 2.66, 2.66, 2.67, 2.72, 2.74, 2.78, 2.79, 2.89]}, "next_atom_beyond_those_A": 3.68, "Voronoi_volume_A3": 14.8, "from_the_nearest_Ru_site_A": 0.13, "Bader_charge_e": -0.42}, "emptiest_Ru_site_before_it_was_emptied": {"height_A": 0.0, "neighbours_A": {"Ru": [2.53, 2.53, 2.53, 2.53, 2.59, 2.64, 2.64, 2.64, 2.64, 2.7, 2.7]}, "next_atom_beyond_those_A": 3.55, "Voronoi_volume_A3": 12.9}, "nearest_atom_to_that_site_now_A": 2.4, "Ir_to_that_A": 2.41, "over_the_lowest_form_eV": {"r²SCAN": 0.07}}, {"form": "D", "Ir": {"height_A": 1.32, "neighbours_A": {"Ru": [2.53, 2.6, 2.65, 2.65, 2.66, 2.69, 2.71, 2.77, 2.77, 2.78, 2.81]}, "next_atom_beyond_those_A": 3.59, "Voronoi_volume_A3": 14.8, "from_the_nearest_Ru_site_A": 0.42, "Bader_charge_e": -0.43}, "emptiest_Ru_site_before_it_was_emptied": {"height_A": 2.92, "neighbours_A": {"Ru": [2.6, 2.6, 2.63, 2.63, 2.63, 2.65, 2.65, 2.7, 2.7, 2.74, 2.74, 2.94]}, "next_atom_beyond_those_A": 3.77, "Voronoi_volume_A3": 13.6}, "nearest_atom_to_that_site_now_A": 2.26, "Ir_to_that_A": 2.38, "over_the_lowest_form_eV": {"r²SCAN": 0.57}}, {"form": "E", "Ir": {"height_A": 0.13, "neighbours_A": {"Ru": [2.49, 2.56, 2.59, 2.6, 2.6, 2.61, 2.65, 2.68, 2.71, 2.79]}, "next_atom_beyond_those_A": 3.42, "Voronoi_volume_A3": 14.7, "from_the_nearest_Ru_site_A": 0.14, "Bader_charge_e": -0.41}, "emptiest_Ru_site_before_it_was_emptied": {"height_A": 1.95, "neighbours_A": {"Ru": [2.53, 2.53, 2.59, 2.6, 2.6, 2.67, 2.67, 2.7, 2.7, 2.81, 2.93, 2.93]}, "next_atom_beyond_those_A": 3.66, "Voronoi_volume_A3": 13.6}, "nearest_atom_to_that_site_now_A": 2.39, "Ir_to_that_A": 2.4, "over_the_lowest_form_eV": {"r²SCAN": 0.65}}, {"form": "F", "Ir": {"height_A": 2.89, "neighbours_A": {"Ru": [2.58, 2.61, 2.63, 2.63, 2.63, 2.66, 2.68, 2.72, 2.76, 2.77, 2.95]}, "next_atom_beyond_those_A": 3.75, "Voronoi_volume_A3": 15.0, "from_the_nearest_Ru_site_A": 0.05, "Bader_charge_e": -0.43}, "emptiest_Ru_site_before_it_was_emptied": {"height_A": 1.31, "neighbours_A": {"Ru": [2.62, 2.64, 2.64, 2.65, 2.65, 2.67, 2.67, 2.7, 2.7, 2.71, 2.71, 2.81]}, "next_atom_beyond_those_A": 3.66, "Voronoi_volume_A3": 13.6}, "nearest_atom_to_that_site_now_A": 2.5, "Ir_to_that_A": 2.6, "over_the_lowest_form_eV": {"r²SCAN": 0.85}}], "lowest_form_over_the_lowest_state_of_Ir_here_eV": {"r²SCAN": 1.48, "PBEsol": 1.63, "RPBE": 1.43}, "main_hops": [{"hop": 1, "between_forms": ["E", "one that isn't listed"], "atoms_that_move_A": [["Ru", 2.38]], "Ru_at_the_top": {"height_A": 2.17, "neighbours_A": {"Ru": [2.44, 2.45, 2.58, 2.62, 2.65, 3.03], "Ir": [2.84]}, "next_atom_beyond_those_A": 3.07, "Voronoi_volume_A3": 17.0, "Bader_charge_e": 0.08}, "top_over_the_lowest_form_eV": {"r²SCAN": 2.31}}, {"hop": 2, "between_forms": ["C", "E"], "atoms_that_move_A": [["Ir", 2.27]], "Ir_at_the_top": {"height_A": 0.93, "neighbours_A": {"Ru": [2.41, 2.46, 2.53, 2.56]}, "next_atom_beyond_those_A": 2.84, "Voronoi_volume_A3": 16.8, "Bader_charge_e": -0.36}, "top_over_its_two_ends_eV": {"r²SCAN": [2.26, 1.68]}, "top_over_the_lowest_form_eV": {"r²SCAN": 2.33}}, {"hop": 3, "between_forms": ["one that isn't listed", "F"], "atoms_that_move_A": [["Ru", 2.33]], "Ru_at_the_top": {"height_A": 1.98, "neighbours_A": {"Ru": [2.43, 2.52, 2.56, 2.58, 2.84, 3.0, 3.06], "Ir": [2.48]}, "next_atom_beyond_those_A": 3.19, "Voronoi_volume_A3": 16.8, "Bader_charge_e": 0.1}, "top_over_the_lowest_form_eV": {"r²SCAN": 2.67}}, {"hop": 4, "between_forms": ["D", "one that isn't listed"], "atoms_that_move_A": [["Ru", 2.35]], "Ru_at_the_top": {"height_A": 2.03, "neighbours_A": {"Ru": [2.42, 2.54, 2.54, 2.58, 2.81, 2.99, 3.05, 3.12], "Ir": [2.5]}, "next_atom_beyond_those_A": 3.48, "Voronoi_volume_A3": 16.7, "Bader_charge_e": 0.1}, "top_over_the_lowest_form_eV": {"r²SCAN": 2.67}}, {"hop": 5, "between_forms": ["D", "F"], "atoms_that_move_A": [["Ir", 2.33]], "Ir_at_the_top": {"height_A": 2.03, "neighbours_A": {"Ru": [2.46, 2.48, 2.56, 2.56, 2.58, 2.83, 2.99, 3.01]}, "next_atom_beyond_those_A": 3.13, "Voronoi_volume_A3": 16.8, "Bader_charge_e": -0.35}, "top_over_its_two_ends_eV": {"r²SCAN": [2.2, 1.92]}, "top_over_the_lowest_form_eV": {"r²SCAN": 2.77}}], "lowest_route_along_[1-210]": {"hops_in_a_repeat": 6, "repeat_A": {"[1-210]": 2.7, "[10-1-1]": 0.0}, "highest_hop": 2, "migration_barrier_eV": {"r²SCAN": 2.33, "PBEsol": 2.39, "RPBE": 2.12}}, "lowest_route_along_[10-1-1]": {"hops_in_a_repeat": 12, "repeat_A": {"[1-210]": 0.0, "[10-1-1]": 6.33}, "highest_hop": 5, "migration_barrier_eV": {"r²SCAN": 2.77, "PBEsol": 2.87, "RPBE": 2.54}}}, {"defect": "Ir as an interstitial, or on a site beside an interstitial Ru atom", "not_calculated": "The learned potential put this defect's forms, and any routes that it found, over 1 eV above another's."}], "result": {"in the perfect crystal": {"carried_in_r²SCAN_by": "Ir in place of Ru, with one Ru vacancy", "activation_energy_eV": {"r²SCAN": 5.39, "PBEsol": 5.7, "RPBE": 5.02}}, "along [1-210]": {"carried_in_r²SCAN_by": "Ir in place of Ru, with one Ru vacancy", "activation_energy_eV": {"r²SCAN": 3.81, "PBEsol": 4.02, "RPBE": 3.55}}, "along [10-1-1]": {"carried_in_r²SCAN_by": "Ir in place of Ru, with one Ru vacancy", "activation_energy_eV": {"r²SCAN": 4.25, "PBEsol": 4.5, "RPBE": 3.97}}, "segregation_energy_eV_negative_if_bound": {"r²SCAN": 0.03, "PBEsol": 0.03, "RPBE": 0.03}, "easiest_top_over_the_lowest_state_in_the_perfect_crystal_eV": {"r²SCAN": 3.84, "PBEsol": 4.05, "RPBE": 3.58}, "easiest_direction_less_the_perfect_crystal_eV": {"r²SCAN": -1.59, "PBEsol": -1.68, "RPBE": -1.47}, "agreement": "The methods agree on the sign. In r²SCAN, PBEsol and RPBE the activation energy is lower along the boundary. They span 0.21 eV, or 12% of the largest.", "with_the_segregation_energy_counted": {"about": "That difference plus the segregation energy is the change in the activation energy of the flux of Ir, while it's dilute and in equilibrium with the perfect crystal. A strongly bound one soon fills its sites, and then gains less.", "easiest_direction_less_the_perfect_crystal_eV": {"r²SCAN": -1.55, "PBEsol": -1.65, "RPBE": -1.44}, "agreement": "The methods agree on the sign. In r²SCAN, PBEsol and RPBE that flux has a lower activation energy along the boundary. They span 0.21 eV, or 13% of the largest."}, "log10_rates": {"about": "The common logarithm of (kT/h) exp(−E/kT), per second, with that activation energy as E. The prefactor is assumed, and entropies and correlation are left out, so it may be off by a few powers of ten.", "at_100_C": {"easiest direction": {"r²SCAN": -38.6, "PBEsol": -41.4, "RPBE": -35.1, "spread": 6.3}, "perfect crystal": {"r²SCAN": -59.9, "PBEsol": -64.1, "RPBE": -54.9, "spread": 9.2}}, "at_400_C": {"easiest direction": {"r²SCAN": -15.4, "PBEsol": -17.0, "RPBE": -13.4, "spread": 3.6}, "perfect crystal": {"r²SCAN": -27.2, "PBEsol": -29.5, "RPBE": -24.4, "spread": 5.1}}}}, "structures": {"of": "Ir in place of Ru, with one Ru vacancy, at the boundary, relaxed in r²SCAN", "cell_A": [[5.4082, 6.3328, 0.0], [-5.4082, 6.3328, 0.0], [0.0, 0.0, 25.3881]], "boundary_at_z_A": 12.69, "symbols": "Ru Ru Ru Ru Ru Ru Ru Ru Ru Ru Ru Ru Ru Ru Ru Ru Ru Ru Ru Ru Ru Ru Ru Ru Ru Ru Ru Ru Ru Ru Ru Ru Ru Ru Ru Ru Ru Ru Ru Ru Ru Ru Ru Ru Ru Ru Ru Ru Ru Ru Ru Ru Ru Ru Ru Ru Ru Ru Ru Ru Ru Ru Ru Ru Ru Ru Ru Ru Ru Ru Ru Ru Ru Ru Ru Ru Ru Ru Ru Ru Ru Ru Ru Ru Ru Ru Ru Ru Ru Ru Ru Ru Ru Ru Ru Ru Ru Ru Ru Ru Ru Ru Ru Ru Ru Ru Ru Ru Ru Ru Ru Ru Ru Ru Ru Ru Ru Ru Ru Ru Ru Ru Ru Ru Ru Ru Ir", "lowest_form_A": [[-2.7, 10.18, 0.0], [-2.7, 7.59, 0.0], [-1.35, 12.03, 1.31], [-1.35, 9.3, 1.95], [-1.35, 9.3, 23.44], [-1.35, 12.03, 24.08], [0.0, 3.85, 0.0], [0.0, 1.26, 0.0], [1.35, 5.7, 1.31], [1.35, 2.97, 1.95], [1.35, 2.97, 23.44], [1.35, 5.7, 24.08], [0.0, 10.18, 0.0], [0.0, 7.59, 0.0], [1.35, 12.03, 1.31], [1.35, 9.3, 1.95], [1.35, 9.3, 23.44], [1.35, 12.03, 24.08], [2.7, 10.18, 0.0], [2.7, 7.59, 0.0], [4.06, 12.03, 1.31], [4.06, 9.3, 1.95], [4.06, 9.3, 23.44], [4.06, 12.03, 24.08], [-2.7, 7.3, 2.93], [-2.7, 11.05, 3.46], [-1.35, 9.06, 4.55], [-1.35, 6.48, 5.04], [-2.7, 10.78, 6.12], [-2.7, 8.19, 6.65], [-1.35, 12.51, 7.7], [-1.35, 9.93, 8.23], [-2.7, 7.94, 9.31], [-2.7, 11.68, 9.81], [-1.42, 9.66, 10.85], [-1.37, 7.0, 11.4], [-1.37, 7.0, 13.99], [-1.42, 9.67, 14.54], [-2.7, 11.68, 15.57], [-2.7, 7.94, 16.08], [-1.35, 9.93, 17.16], [-1.35, 12.51, 17.69], [-2.7, 8.19, 18.74], [-2.7, 10.78, 19.27], [-1.35, 6.47, 20.34], [-1.35, 9.06, 20.84], [-2.7, 11.05, 21.93], [-2.7, 7.3, 22.45], [0.0, 0.97, 2.93], [0.0, 4.72, 3.46], [1.35, 2.73, 4.55], [1.35, 0.14, 5.04], [0.0, 4.46, 6.1], [0.0, 1.86, 6.64], [1.35, 6.18, 7.7], [1.35, 3.6, 8.23], [0.0, 1.6, 9.29], [0.0, 5.35, 9.83], [1.42, 3.33, 10.85], [1.37, 0.67, 11.4], [-0.04, 2.48, 12.69], [0.01, 5.08, 12.69], [1.37, 0.66, 13.99], [1.42, 3.33, 14.54], [0.0, 5.35, 15.56], [0.0, 1.6, 16.1], [1.35, 3.6, 17.16], [1.35, 6.18, 17.69], [0.0, 1.86, 18.74], [0.0, 4.46, 19.29], [1.35, 0.14, 20.34], [1.35, 2.73, 20.84], [0.0, 4.72, 21.93], [0.0, 0.97, 22.45], [0.0, 7.3, 2.93], [0.0, 11.05, 3.46], [1.35, 9.06, 4.54], [1.36, 6.48, 5.04], [-0.0, 10.79, 6.1], [0.0, 8.2, 6.64], [1.35, 12.52, 7.69], [1.35, 9.92, 8.18], [0.0, 7.93, 9.29], [0.0, 11.68, 9.83], [1.37, 9.7, 10.74], [1.36, 6.97, 11.39], [0.04, 8.82, 12.69], [-0.0, 11.41, 12.69], [1.36, 6.97, 14.0], [1.37, 9.7, 14.64], [0.0, 11.68, 15.56], [0.0, 7.93, 16.1], [1.35, 9.92, 17.21], [1.35, 12.52, 17.7], [0.0, 8.2, 18.74], [-0.0, 10.79, 19.29], [1.35, 6.47, 20.34], [1.35, 9.06, 20.85], [0.0, 11.05, 21.93], [0.0, 7.3, 22.45], [2.7, 7.3, 2.93], [2.7, 11.05, 3.46], [4.06, 9.06, 4.54], [4.06, 6.48, 5.04], [2.7, 10.8, 6.09], [2.71, 8.19, 6.64], [4.06, 12.52, 7.69], [4.06, 9.92, 8.18], [2.71, 7.93, 9.26], [2.71, 11.7, 9.8], [4.04, 9.7, 10.74], [4.05, 6.97, 11.39], [2.71, 8.82, 12.69], [2.71, 11.44, 12.69], [4.05, 6.97, 14.0], [4.04, 9.7, 14.64], [2.71, 11.7, 15.59], [2.71, 7.93, 16.13], [4.06, 9.92, 17.21], [4.06, 12.52, 17.7], [2.71, 8.19, 18.75], [2.7, 10.8, 19.3], [4.06, 6.47, 20.34], [4.06, 9.06, 20.85], [2.7, 11.05, 21.93], [2.7, 7.3, 22.45], [-2.7, 11.29, 12.69]], "top_of_the_easiest_route_A": [[-2.7, 10.18, 0.0], [-2.7, 7.59, 0.0], [-1.35, 12.03, 1.31], [-1.35, 9.3, 1.95], [-1.35, 9.3, 23.44], [-1.35, 12.03, 24.08], [0.0, 3.85, 0.0], [0.0, 1.26, 0.0], [1.35, 5.7, 1.31], [1.35, 2.97, 1.95], [1.35, 2.97, 23.44], [1.35, 5.7, 24.08], [0.0, 10.18, 0.0], [0.0, 7.59, 0.0], [1.35, 12.03, 1.31], [1.35, 9.3, 1.95], [1.35, 9.3, 23.44], [1.35, 12.03, 24.08], [2.7, 10.18, 0.0], [2.7, 7.59, 0.0], [4.06, 12.03, 1.31], [4.06, 9.3, 1.95], [4.06, 9.3, 23.44], [4.06, 12.03, 24.08], [-2.71, 7.3, 2.93], [-2.71, 11.05, 3.46], [-1.35, 9.06, 4.54], [-1.35, 6.47, 5.03], [-2.69, 10.79, 6.1], [-2.7, 8.2, 6.64], [-1.36, 12.49, 7.71], [-1.34, 9.95, 8.21], [-2.68, 7.97, 9.33], [-2.63, 11.58, 9.85], [-1.33, 6.88, 11.43], [-2.71, 11.49, 12.88], [-1.36, 7.0, 14.0], [-1.39, 9.66, 14.5], [-2.7, 11.66, 15.58], [-2.7, 7.94, 16.09], [-1.35, 9.94, 17.17], [-1.34, 12.52, 17.69], [-2.7, 8.2, 18.74], [-2.7, 10.79, 19.28], [-1.35, 6.47, 20.35], [-1.35, 9.06, 20.84], [-2.7, 11.06, 21.93], [-2.7, 7.3, 22.46], [0.0, 0.97, 2.93], [-0.0, 4.72, 3.45], [1.35, 2.74, 4.54], [1.35, 0.14, 5.05], [-0.01, 4.46, 6.08], [-0.01, 1.86, 6.64], [1.34, 6.2, 7.72], [1.35, 3.59, 8.15], [-0.01, 1.59, 9.26], [-0.04, 5.38, 9.78], [1.19, 3.4, 10.69], [1.41, 0.72, 11.41], [-0.04, 2.48, 12.69], [0.03, 5.06, 12.75], [1.36, 0.65, 14.0], [1.42, 3.32, 14.55], [0.0, 5.35, 15.56], [0.01, 1.6, 16.12], [1.36, 3.6, 17.16], [1.35, 6.18, 17.7], [0.0, 1.87, 18.76], [0.01, 4.46, 19.29], [1.36, 0.14, 20.35], [1.36, 2.73, 20.84], [0.0, 4.72, 21.94], [0.0, 0.97, 22.46], [0.0, 7.3, 2.93], [0.0, 11.06, 3.46], [1.35, 9.07, 4.54], [1.35, 6.47, 5.05], [-0.0, 10.79, 6.1], [-0.0, 8.19, 6.64], [1.35, 12.53, 7.71], [1.35, 9.92, 8.17], [0.0, 7.95, 9.28], [-0.01, 11.68, 9.82], [1.37, 9.72, 10.73], [1.39, 6.93, 11.4], [0.13, 8.8, 12.64], [-0.01, 11.4, 12.7], [1.34, 7.04, 14.03], [1.38, 9.68, 14.63], [0.01, 11.68, 15.57], [-0.01, 7.94, 16.12], [1.35, 9.93, 17.21], [1.36, 12.52, 17.7], [0.0, 8.2, 18.76], [-0.0, 10.8, 19.29], [1.36, 6.48, 20.35], [1.35, 9.07, 20.85], [0.0, 11.05, 21.93], [0.0, 7.3, 22.46], [2.7, 7.3, 2.93], [2.7, 11.06, 3.45], [4.05, 9.06, 4.54], [4.06, 6.48, 5.04], [2.7, 10.79, 6.09], [2.7, 8.19, 6.64], [4.05, 12.52, 7.67], [4.05, 9.92, 8.17], [2.71, 7.88, 9.27], [2.72, 11.72, 9.78], [4.0, 9.71, 10.74], [4.05, 6.92, 11.41], [2.76, 8.81, 12.69], [2.71, 11.42, 12.72], [4.07, 7.0, 14.03], [4.05, 9.7, 14.65], [2.71, 11.69, 15.6], [2.7, 7.93, 16.15], [4.06, 9.93, 17.22], [4.06, 12.52, 17.7], [2.71, 8.19, 18.76], [2.71, 10.8, 19.3], [4.06, 6.48, 20.35], [4.06, 9.06, 20.85], [2.71, 11.05, 21.93], [2.71, 7.3, 22.46], [-2.11, 9.3, 11.77]]}, "run_times": ["search for forms and paths on the learned potential PET-MAD, 16 runs (95 to 128 atoms): 2 to 2,292 s each on 8 vCPUs (AMD EPYC, Intel Xeon).", "search for forms and paths on the learned potential PET-MAD, 2 runs (127 to 129 atoms): 725 to 6,961 s each on 16 vCPUs (Intel Xeon).", "force constants on the learned potential PET-MAD, from which DFT's optimiser starts, 13 runs (127 to 128 atoms): 41 to 156 s each on 8 vCPUs (AMD EPYC, Intel Xeon).", "r²SCAN relaxations of forms, paths and saddles in the DFT code, 15 runs (127 to 128 atoms): 15 to 111 s each on one H100.", "r²SCAN single point, with a search for lower electronic states, in the DFT code, 22 runs (95 to 128 atoms): 33 to 76 s each on one H100.", "PBEsol stresses of the perfect crystal, for its lattice, in the DFT code (2 atoms): 13 s on 16 vCPUs (AMD EPYC).", "PBEsol single point, with a search for lower electronic states, in the DFT code, 7 runs (127 to 128 atoms): 21 to 24 s each on one H100.", "RPBE stresses of the perfect crystal, for its lattice, in the DFT code (2 atoms): 13 s on 16 vCPUs (AMD EPYC).", "RPBE single point, with a search for lower electronic states, in the DFT code, 7 runs (127 to 128 atoms): 21 to 32 s each on one H100.", "PBEsol single point, with a search for lower electronic states, in the DFT code (128 atoms): 284 s on 16 vCPUs (AMD EPYC).", "RPBE single point, with a search for lower electronic states, in the DFT code (128 atoms): 331 s on 16 vCPUs (AMD EPYC).", "r²SCAN relaxations of forms, paths and saddles in the DFT code, 14 runs (95 to 96 atoms): 239 to 916 s each on 8 vCPUs (AMD EPYC 9755).", "PBEsol single point, with a search for lower electronic states, in the DFT code, 5 runs (95 to 96 atoms): 238 to 627 s each on 8 vCPUs (AMD EPYC, AMD EPYC 9755).", "RPBE single point, with a search for lower electronic states, in the DFT code, 5 runs (95 to 96 atoms): 251 to 609 s each on 8 vCPUs (AMD EPYC, AMD EPYC 9755)."]}